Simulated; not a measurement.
{"formula": "BTe", "space_group": "R-3m", "property": "band gap", "method": {"name": "HSE06, without phonons or spin–orbit coupling, but for the values that name the coupling", "program": "dft", "known_error": "In our tests on 150 semiconductors to which it gave 1 to 4 eV, HSE06 missed the measured gap by 0.3 eV on average, and was up to about 1 eV too narrow in ionic ones."}, "notes": ["The change that spin–orbit coupling makes to the gap is from HSE06 made self-consistent with it.", "In our tests on 16 gaps under 4 eV, HSE06 with the coupling was 0.2 eV narrower than measured on average, and it can be 1 eV narrower in an ionic crystal.", "Coordinates of k are in the reciprocal axes of the conventional cell."], "values": {"band_gap_eV": 2.1, "gap_type": "indirect", "valence_top_at": "zone-boundary point k = (0, 0, 1.5)", "conduction_bottom_at": "zone-boundary point k = (0.5, 0, 0.5)", "least_direct_gap_eV": 3.29, "least_direct_gap_at": "zone-boundary point k = (0, 0, 1.5)", "band_gap_with_spin_orbit_eV": 1.91, "least_direct_gap_with_spin_orbit_eV": 3.11}, "structure": {"cell": {"a": 3.572, "c": 22.511}, "sites": [["B", "6c", 0, 0, 0.0372], ["Te", "6c", 0, 0, 0.2507]], "relaxed_in": "r²SCAN+rVV10", "starting_structure": "a guess, made by putting other elements into a known structure and scaling its cell"}, "ground_state": {"method": "r²SCAN+rVV10", "program": "dft", "energy_above_hull_meV_per_atom": 130, "band_gap_eV": 1.55, "band_gap_with_spin_orbit_eV": 1.4, "magnetic_order": "none"}, "run_times": {"this_property": ["HSE06 single point with band energies, 2 runs (4 atoms): 6 s (49 k-points, bands at 2 k-points) and 9 s (121 k-points, bands at 5 k-points) on 16 vCPUs (AMD EPYC).", "HSE06+SOC single point with band energies (4 atoms, 49 k-points, bands at 2 k-points): 21 s on 16 vCPUs (AMD EPYC).", "Together these used 9.6 vCPU-minutes."]}}